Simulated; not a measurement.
{"property": "local vibrational modes of a defect", "host": "zircon, ZrSiO₄", "formula": "ZrSiO4", "defect": "P on a site of Si paired with Y on a site of Zr", "symbol": "P_Si–Y_Zr", "charge": "0", "space_group_of_the_host": "I4_1/amd", "series": ["Local modes of P on a site of Si paired with another defect, in zircon, ZrSiO₄", "Local modes of P_Si–Y_Zr in zircon, ZrSiO₄, by charge", "Local modes of P_Si–Y_Zr(0) across hosts"], "method": "Every value is calculated by DFT, and not measured, in the plane-wave PAW program VASP 6.6.1, and is in the meta-GGA r²SCAN unless it's under another method's name. The cell has 96 sites, on the lattice of r²SCAN in our DFT code, with one mean-value k-point, a cutoff of 500 eV and the PAW files O_GW_new, P_GW, Si, Y_sv and Zr_sv_GW. Each run began with a rough one in PBEsol. The form and spin that it starts from were the lowest at this charge in HSE06, in a search of many sites, shapes and spins in our DFT code, on an earlier build, in which this charge is stable for some Fermi levels. That leaves out states whose carrier spreads into the host's bands. Such a search misses a lower form in about 4% of cases. r²SCAN relaxed that start, and moved the light atom (P#1) by ±0.02 Å along three axes. The other force constants began as the perfect supercell's in r²SCAN, with guessed springs for new bonds. Those that a local mode needs were then calculated, by further moves along it, until at least 95% of it lay along calculated moves. That analysis is by our own code. To compare methods, the screened hybrid HSE06 and the GGAs PBEsol and RPBE were each set to relax the defect in that cell, and to move it there along the highest of those modes, up to three (only the highest of a degenerate set), allowing for a small change in their shape. All keep that one lattice. Each method's own would change its values. There is no dispersion term, spin–orbit coupling, temperature or zero-point expansion of the lattice.", "lab_check": "For modes of heavier atoms, r²SCAN passed a check against 45 measured lines in semiconductors, with none in an oxide. It found no mode for one. Its harmonic values of the rest were 2.0% off on average and 9% at worst, and its changes between defects in one host were 8% off, with the right sign in 269 of the 270 that were over 3%. HSE06 was about 2% off, and PBEsol and RPBE 3 to 4% too low. Over both H and heavier atoms, 45 isotope shifts were 4.6% off. Most of the measured lines were read in abstracts, reviews and tables, and no mode in a gap of the host's bands was among them.", "known_error": "In 95 defects in oxides, nitrides and other crystals with wide gaps, a cell of about twice this size changed local modes by 0.5% on average and 2.6% at most, but for one that relaxed otherwise. A 2×2×2 k-mesh changed those of about 120 defects by 0.2% on average and 3% at most. Harder PAW files at 950 eV changed 115 defects' modes by 0.5% on average and 7% at most. Moving every atom changed three defects' by at most 0.2%. A mode near a band's edge can count as local in one cell and not in another, and one can be missed if it's weakly localised, above all in a gap, or if it lies mostly on a displaced neighbour. Under 1,000 cm⁻¹ HSE06's values, which come from its forces, are now and then rough. ", "definitions": "A local mode here lies outside the perfect crystal's phonon bands (over 1% above their top, or in a gap and 2.5% clear of them), and has at least 30% of its kinetic energy on the light atoms and their neighbours. The defect's other atoms may have modes of their own, which are given apart, and only where they were calculated and lie over 2% above the bands. The point group is that of the atoms within about 3 Å of the defect, to 0.05 Å. Modes that it makes degenerate are given as one, at their mean, since the cell's shape and its k-points can split them, and can lower the point group too. Wavenumbers are harmonic unless they're called anharmonic, and are for each element's commonest isotope. Whether a mode shows in infrared absorption or Raman scattering isn't calculated. A light atom's force constants and own wavenumbers are with every other atom held, along its three principal axes, and aren't lines of a spectrum. Its quartiles are those of the wavenumbers among which its kinetic energy along that axis is shared once all atoms move. Inside the host's bands these are rough, since they rest mostly on the perfect crystal's force constants, and are no sharp lines. A small v is a vacancy.", "structure_in_r²SCAN": {"shape": "One P lies on a 4-fold site of Si, with 4 O at 1.53 to 1.55 Å. One Y lies on an 8-fold site of Zr, with 8 O at 2.22 to 2.43 Å. Those two atoms are 3.05 Å apart.", "point_group": "C2v", "atoms_Å": {"P#1": "0.000 0.000 0.000", "O#2": "-1.206 0.000 0.938", "O#3": "1.206 0.000 0.938", "O#4": "0.000 -1.183 -0.994", "O#5": "0.000 1.183 -0.994", "Y#6": "0.000 0.000 3.049"}, "largest_force_left_eV/Å": 0.004}, "electrons_in_r²SCAN": {"net_spin_μB": 0, "least_gap_within_one_spin_at_the_k_point_eV": 5.17, "energies_of_other_net_spins_above_it_unrelaxed_eV": {"2 μB": 5.19}}, "top_of_the_host's_phonon_bands_in_r²SCAN": "1104 cm⁻¹, from the force constants of a perfect cell of 180 sites. Those lack the long-range field of the longest longitudinal optical waves, which may lie higher, or in a gap. Without that field a gap among the optical bands can also close, and a mode in it then isn't listed.", "local_modes": [{"r²SCAN_wavenumber_cm⁻¹": 1129, "degeneracy": 1, "lies": "2% above the host's phonon bands, but so near them that the longest longitudinal optical waves, which the cell lacks, may reach it", "shares_of_its_kinetic_energy": {"P#1": 0.28, "O#2": 0.13, "O#3": 0.13, "O#4": 0.07, "O#5": 0.07}, "moves_for_a_longest_of_1": {"P#1": "0.00 0.00 -1.00", "O#2": "-0.77 0.00 0.56", "O#3": "0.76 0.00 0.55", "O#4": "0.00 0.57 0.44", "O#5": "0.00 -0.57 0.44"}, "changes_of_bonds_with_those_moves": {"P#1–O#2": 1.57, "P#1–O#3": 1.55, "P#1–O#4": -1.36, "P#1–O#5": -1.36}, "direction_of_P#1's_move": "0° from the c axis", "by_method_cm⁻¹": {"r²SCAN": 1129, "HSE06": 1138, "PBEsol": 1105, "RPBE": 1112}, "methods'_range_as_%_of_their_mean": 2.9}], "light_atoms_in_r²SCAN": [{"atom": "P#1", "neighbours_Å": {"O#2": 1.528, "O#3": 1.528, "O#4": 1.545, "O#5": 1.545}, "principal_axes": [{"axis": "0.00 0.00 1.00", "force_constant_eV/Å²": 73.1, "own_wavenumber_cm⁻¹": 801, "quartiles_cm⁻¹": [350, 680, 1130]}, {"axis": "1.00 0.00 0.00", "force_constant_eV/Å²": 62.4, "own_wavenumber_cm⁻¹": 740, "quartiles_cm⁻¹": [260, 550, 1060]}, {"axis": "0.00 1.00 0.00", "force_constant_eV/Å²": 54.7, "own_wavenumber_cm⁻¹": 693, "quartiles_cm⁻¹": [330, 550, 980]}]}], "bonds_by_method_Å": {"mean from P#1 to O#2, O#3, O#4 and O#5": {"r²SCAN": 1.536, "HSE06": 1.536, "PBEsol": 1.547, "RPBE": 1.548}}, "host_crystal": {"primitive_cell_Å": ["3.3114 3.3114 2.9940", "-3.3114 -3.3114 2.9940", "3.3114 -3.3114 -2.9940"], "supercell_matrices": {"96 sites": [[2, 0, 0], [0, 2, 0], [0, 0, 2]]}}, "run_times": ["r²SCAN relaxation, force constants and local modes, in VASP, in the small cell (96 atoms): 5,878 s on 16 vCPUs (AMD EPYC).", "HSE06 relaxation and displacements, in VASP, in the small cell (96 atoms): 2,472 s on 32 vCPUs (AMD EPYC).", "PBEsol relaxation and displacements, in VASP, in the small cell (96 atoms): 504 s on 16 vCPUs (Intel Xeon).", "RPBE relaxation and displacements, in VASP, in the small cell (96 atoms): 515 s on 16 vCPUs (AMD EPYC).", "r²SCAN single point at another spin, in VASP, in the small cell (96 atoms): 395 s on 16 vCPUs (Intel Xeon)."]}